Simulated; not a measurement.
{"material": "P4mm PbTiO₃(100) on P-3m1 SnSe₂(0001)", "family": "junctions of semiconductors and insulators", "design": {"substrate": "SnSe2", "film": "PbTiO3", "fit": 1}, "method": "One abrupt interface between two stoichiometric slabs in vacuum, at 0 K, with the film strained to the substrate. Indices are on the axes of each space group's standard setting. Each crystal was relaxed beforehand in r²SCAN+rVV10 in VASP. The learned potential PET-MAD ranked its faces and endings, and with D3 chose the arrangement, and but for magnetic metals and some other magnets set the film's thinning and inner displacements and each slab's far face, which DFT holds as they are. r²SCAN+rVV10 in our DFT code (PAW, 480 eV, dipole correction) relaxed up to 6 Å on each side of the interface, and the same atoms of each slab alone, for up to three pairs of endings. The values are those of the pair with the highest work of separation less the cost of its two cuts, which is the potential's less what the bare slabs gain in DFT. Band edges are those of the unstrained bulk crystals in HSE06, plus any spin–orbit shift from r²SCAN in VASP, lined up by the atoms' potentials in each slab's middle, and followed to the interface along any field there.", "check_against_measurements": {"summary": "The valence offsets were compared with published measurements on 103 pairs, whatever face was measured, and the conduction offsets on 40, many of them derived from measured gaps. They were 0.91 and 0.93 eV off (root mean square). Half of the valence offsets were within 0.38 eV, but 19 missed by over 1 eV, and the worst by 3.9 eV. Sorted afterwards, those with a face that is said to be made neutral by a partly filled plane, or with a warning of a field, did no better than predicting no change, and those with a gap of over 6 eV were about 1.2 eV off. The work and the dipole are unchecked. About a fifth of the library was added after this comparison: most of its magnets, ordered alloys and semimetals, every crystal of over 24 atoms, and those with Pr, Nd or a noble gas.", "properties": {"valence offset": {"bar": "missed, with a mean error in a change of 0.92 eV, against a bar of 0.35 and 1.76 for predicting no change", "least_change_taken_as_resolved": "0.95 eV"}, "conduction offset": {"bar": "missed, with a mean error in a change of 0.70 eV, against a bar of 0.35 and 1.42 for predicting no change", "least_change_taken_as_resolved": "0.95 eV"}}}, "warnings": ["Nothing tests how far the two crystals would react in time, or whether this interface could be grown. Other faces, endings or oxygen contents can give very different values."], "substrate": {"formula": "SnSe2", "space_group": "P-3m1", "lattice_lengths_A": [3.835, 3.835, 6.22], "face": "(0001)", "cells_in_the_ending": 1, "outer_planes_before_relaxing": "Se, Sn at 1.6 Å", "on_the_relaxed_bare_face": "each element's outermost atom lies at a depth of 0.0 Å for Se and 1.6 Å for Sn", "hse06_gap_eV": 1.27, "r2scan_rvv10_gap_without_spin_orbit_coupling_eV": 0.89, "spin_orbit_coupling_included": true, "bare_ionisation_energy_eV": 6.46, "bare_electron_affinity_eV": 5.19}, "film": {"formula": "PbTiO3", "space_group": "P4mm", "lattice_lengths_A": [3.895, 3.895, 4.133], "face": "(100)", "cells_in_the_ending": 1, "outer_planes_before_relaxing": "TiO₂, PbO at 1.9 Å", "on_the_relaxed_bare_face": "each element's outermost atom lies at a depth of 0.0 Å for O, 0.2 Å for Ti and 1.8 Å for Pb", "note": "The lattice lengths are the unstrained crystal's, and the bare levels the strained film's.", "hse06_gap_eV": 2.86, "r2scan_rvv10_gap_without_spin_orbit_coupling_eV": 2.0, "spin_orbit_coupling_included": true, "bare_ionisation_energy_eV": 6.22, "bare_electron_affinity_eV": 3.36}, "fit": "5 cells of PbTiO₃(100) on 6 of SnSe₂(0001), with [010] along [11-20], in 76.4 Å² and 197 atoms; the film is strained by −1.6% and −3.6% in the plane and +2.3% along its normal", "values": {"valence_offset_eV": 0.44, "conduction_offset_eV": 2.03, "work_of_separation_J_per_m2": 0.35, "shortest_distance_across_A": 3.1, "interface_dipole_eV": 0.21, "alignment": "staggered (type II), with the lower conduction edge in SnSe₂ and the higher valence edge in PbTiO₃"}, "standard_errors": {}, "definitions": {"valence_offset_eV": "The film's valence edge less the substrate's.", "conduction_offset_eV": "The film's conduction edge less the substrate's.", "work_of_separation_J_per_m2": "The energy to part the interface into two relaxed slabs, with the film still strained.", "shortest_distance_across_A": "The shortest distance between an atom of the substrate and one of the film.", "interface_dipole_eV": "How far joining raises the film's levels against the substrate's, from where a common vacuum level puts them."}, "search": ["the learned potential PET-MAD, with D3's dispersion, relaxed 32 placings of 2 pairs of endings, and has a work of separation of 0.44 J/m² for this one", "SnSe₂ ends, before relaxing and in one cell of its face, in Se, Sn at 1.6 Å", "PbTiO₃ ends, before relaxing and in one cell of its face, in TiO₂, PbO at 1.9 Å"], "other_endings": ["in the same DFT with PbTiO₃ ending in PbO, TiO₂ at 1.9 Å, which ranks 0.05 J/m² behind: valence offset +0.87 eV, conduction offset +2.46 eV, dipole −0.58 eV and work of separation 0.31 J/m², with a bare ionisation energy of 5.00 eV for PbTiO₃ and O–Se nearest across (its joined cell's furthest atom, of Pb, moved 0.18 Å; less sure, for a field in a slab and charge in r²SCAN's own bands)"], "bonding": "shortest distance across 3.10 Å (O–Se, the film's atom first); contacts within 1.17 times their covalent radii and 0.7 Å of both atoms' shortest: Ti–Se 2.6 per nm² at 3.12–3.17 Å", "structure": {"cell_A": [[3.834, 0.0, 0.0], [0.0, 19.925, 0.0], [0.0, 0.0, 56.0]], "symbols": "Se Sn Se Se Sn Se Se Sn Se Se Sn Se Se Sn Se Se Sn Se Se Sn Se Se Sn Se Se Sn Se Se Sn Se Se Sn Se Se Sn Se Se Sn Se Se Sn Se Se Sn Se Se Sn Se Se Sn Se Se Sn Se Se Sn Se Se Sn Se Se Sn Se Se Sn Se Se Sn Se Se Sn Se Pb O Ti O O Pb O Ti O O Pb O Ti O O Pb O Ti O O Pb O Ti O O Pb O Ti O O Pb O Ti O O Pb O Ti O O Pb O Ti O O Pb O Ti O O Pb O Ti O O Pb O Ti O O Pb O Ti O O Pb O Ti O O Pb O Ti O O Pb O Ti O O Pb O Ti O O Pb O Ti O O Pb O Ti O O Pb O Ti O O Pb O Ti O O Pb O Ti O O Pb O Ti O O Pb O Ti O O Pb O Ti O O", "substrate_atoms": 72, "positions_from_the_learned_potential_A": [[1.92, 1.11, 6.78], [0.01, 0.0, 8.35], [0.0, 2.22, 9.92], [1.92, 1.11, 12.96], [0.0, 0.0, 14.53], [3.83, 2.21, 16.11], [1.92, 1.11, 19.18], [0.0, 0.0, 20.75], [3.83, 2.21, 22.33], [1.92, 1.07, 25.3], [0.03, 0.05, 26.9], [0.01, 2.28, 28.41], [0.01, 4.43, 6.78], [1.93, 3.32, 8.35], [1.92, 5.54, 9.92], [0.0, 4.43, 12.96], [1.92, 3.32, 14.53], [1.92, 5.53, 16.11], [0.0, 4.43, 19.18], [1.92, 3.32, 20.75], [1.92, 5.53, 22.33], [3.83, 4.42, 25.23], [1.92, 3.33, 26.8], [1.89, 5.51, 28.4], [1.92, 7.75, 6.78], [0.01, 6.64, 8.35], [0.0, 8.86, 9.92], [1.92, 7.75, 12.96], [0.0, 6.64, 14.53], [0.0, 8.86, 16.11], [1.92, 7.75, 19.18], [0.0, 6.64, 20.75], [0.0, 8.86, 22.33], [1.9, 7.77, 25.31], [3.81, 6.6, 26.83], [3.8, 8.73, 28.49], [0.01, 11.07, 6.78], [1.93, 9.97, 8.35], [1.92, 12.18, 9.92], [0.0, 11.07, 12.96], [1.92, 9.96, 14.53], [1.92, 12.18, 16.11], [0.0, 11.07, 19.18], [1.92, 9.96, 20.75], [1.92, 12.18, 22.33], [0.07, 11.08, 25.46], [1.97, 9.89, 26.95], [2.05, 12.07, 28.62], [1.92, 14.4, 6.78], [0.01, 13.29, 8.35], [0.0, 15.5, 9.92], [1.92, 14.39, 12.96], [0.0, 13.28, 14.53], [3.83, 15.5, 16.11], [1.92, 14.39, 19.18], [0.0, 13.28, 20.75], [3.83, 15.5, 22.33], [1.87, 14.38, 25.55], [3.82, 13.26, 27.08], [3.72, 15.52, 28.65], [0.01, 17.72, 6.78], [1.93, 16.61, 8.35], [1.92, 18.82, 9.92], [3.83, 17.71, 12.96], [1.92, 16.6, 14.53], [1.92, 18.82, 16.11], [3.83, 17.71, 19.18], [1.92, 16.6, 20.75], [1.92, 18.82, 22.33], [0.05, 17.67, 25.46], [1.94, 16.64, 27.05], [2.01, 18.93, 28.53], [1.01, 2.12, 49.22], [2.91, 19.47, 49.22], [2.92, 19.76, 47.34], [2.91, 1.62, 47.32], [1.0, 19.44, 47.31], [1.0, 1.96, 45.28], [2.91, 19.49, 45.3], [2.91, 19.75, 43.33], [2.92, 1.6, 43.33], [1.0, 19.46, 43.33], [1.0, 1.97, 41.34], [2.92, 19.49, 41.34], [2.91, 19.75, 39.34], [2.92, 1.6, 39.34], [1.0, 19.46, 39.34], [1.0, 1.97, 37.35], [2.92, 19.49, 37.35], [2.91, 19.75, 35.39], [2.91, 1.61, 35.38], [0.99, 19.48, 35.4], [0.99, 1.85, 33.22], [2.89, 19.52, 33.4], [2.88, 19.7, 31.53], [2.89, 1.58, 31.48], [0.96, 19.51, 31.45], [1.01, 18.06, 49.22], [2.91, 15.49, 49.22], [2.92, 15.77, 47.34], [2.91, 17.56, 47.32], [1.0, 15.46, 47.31], [1.0, 17.9, 45.28], [2.91, 15.5, 45.3], [2.91, 15.77, 43.33], [2.92, 17.54, 43.33], [1.0, 15.48, 43.33], [1.0, 17.91, 41.34], [2.92, 15.51, 41.34], [2.91, 15.77, 39.34], [2.92, 17.54, 39.34], [1.0, 15.48, 39.34], [1.0, 17.91, 37.35], [2.92, 15.51, 37.35], [2.91, 15.77, 35.38], [2.92, 17.55, 35.39], [1.0, 15.5, 35.4], [0.98, 17.8, 33.29], [2.95, 15.56, 33.41], [2.93, 15.76, 31.52], [2.92, 17.54, 31.46], [1.05, 15.53, 31.47], [1.01, 14.07, 49.22], [2.91, 11.5, 49.22], [2.92, 11.79, 47.34], [2.91, 13.57, 47.32], [1.0, 11.47, 47.31], [1.0, 13.91, 45.28], [2.91, 11.52, 45.3], [2.91, 11.78, 43.33], [2.92, 13.55, 43.33], [1.0, 11.49, 43.33], [1.0, 13.92, 41.34], [2.92, 11.52, 41.34], [2.91, 11.78, 39.34], [2.92, 13.55, 39.34], [1.0, 11.49, 39.34], [1.0, 13.92, 37.35], [2.92, 11.52, 37.35], [2.91, 11.79, 35.38], [2.92, 13.57, 35.4], [0.99, 11.52, 35.4], [1.0, 13.84, 33.28], [2.89, 11.59, 33.41], [2.89, 11.8, 31.53], [2.93, 13.58, 31.48], [0.96, 11.56, 31.46], [1.01, 10.09, 49.22], [2.91, 7.52, 49.22], [2.92, 7.8, 47.34], [2.91, 9.59, 47.32], [1.0, 7.49, 47.31], [1.0, 9.93, 45.28], [2.91, 7.54, 45.3], [2.91, 7.8, 43.33], [2.92, 9.57, 43.33], [1.0, 7.51, 43.33], [1.0, 9.94, 41.34], [2.92, 7.54, 41.34], [2.91, 7.8, 39.34], [2.92, 9.57, 39.34], [1.0, 7.51, 39.34], [1.0, 9.94, 37.35], [2.92, 7.54, 37.35], [2.91, 7.79, 35.38], [2.91, 9.58, 35.39], [1.0, 7.53, 35.39], [0.98, 9.87, 33.28], [2.93, 7.6, 33.38], [2.92, 7.83, 31.52], [2.9, 9.61, 31.49], [1.03, 7.57, 31.38], [1.01, 6.1, 49.22], [2.91, 3.53, 49.22], [2.92, 3.82, 47.34], [2.91, 5.6, 47.32], [1.0, 3.5, 47.31], [1.0, 5.94, 45.28], [2.91, 3.55, 45.3], [2.91, 3.81, 43.33], [2.92, 5.58, 43.33], [1.0, 3.52, 43.33], [1.0, 5.95, 41.34], [2.92, 3.55, 41.34], [2.91, 3.81, 39.34], [2.92, 5.58, 39.34], [1.0, 3.52, 39.34], [1.0, 5.95, 37.35], [2.92, 3.55, 37.35], [2.91, 3.81, 35.38], [2.92, 5.59, 35.38], [1.0, 3.55, 35.4], [1.0, 5.87, 33.23], [2.92, 3.6, 33.38], [2.92, 3.8, 31.53], [2.94, 5.59, 31.48], [1.01, 3.57, 31.37]], "relaxed_positions_A": [[1.92, 1.11, 6.78], [0.01, 0.0, 8.35], [0.0, 2.22, 9.92], [1.92, 1.11, 12.96], [0.0, 0.0, 14.53], [3.83, 2.21, 16.11], [1.92, 1.11, 19.18], [0.0, 0.0, 20.75], [3.83, 2.21, 22.33], [1.92, 1.09, 25.31], [0.01, 0.04, 26.91], [0.01, 2.26, 28.46], [0.01, 4.43, 6.78], [1.93, 3.32, 8.35], [1.92, 5.54, 9.92], [0.0, 4.43, 12.96], [1.92, 3.32, 14.53], [1.92, 5.53, 16.11], [0.0, 4.43, 19.18], [1.92, 3.32, 20.75], [1.92, 5.53, 22.33], [3.83, 4.43, 25.28], [1.92, 3.34, 26.86], [1.91, 5.53, 28.45], [1.92, 7.75, 6.78], [0.01, 6.64, 8.35], [0.0, 8.86, 9.92], [1.92, 7.75, 12.96], [0.0, 6.64, 14.53], [0.0, 8.86, 16.11], [1.92, 7.75, 19.18], [0.0, 6.64, 20.75], [0.0, 8.86, 22.33], [1.92, 7.76, 25.32], [3.83, 6.63, 26.88], [3.83, 8.8, 28.5], [0.01, 11.07, 6.78], [1.93, 9.97, 8.35], [1.92, 12.18, 9.92], [0.0, 11.07, 12.96], [1.92, 9.96, 14.53], [1.92, 12.18, 16.11], [0.0, 11.07, 19.18], [1.92, 9.96, 20.75], [1.92, 12.18, 22.33], [0.05, 11.08, 25.4], [1.95, 9.93, 26.94], [1.99, 12.13, 28.56], [1.92, 14.4, 6.78], [0.01, 13.29, 8.35], [0.0, 15.5, 9.92], [1.92, 14.39, 12.96], [0.0, 13.28, 14.53], [3.83, 15.5, 16.11], [1.92, 14.39, 19.18], [0.0, 13.28, 20.75], [3.83, 15.5, 22.33], [1.88, 14.38, 25.45], [3.82, 13.27, 27.01], [3.76, 15.51, 28.58], [0.01, 17.72, 6.78], [1.93, 16.61, 8.35], [1.92, 18.82, 9.92], [3.83, 17.71, 12.96], [1.92, 16.6, 14.53], [1.92, 18.82, 16.11], [3.83, 17.71, 19.18], [1.92, 16.6, 20.75], [1.92, 18.82, 22.33], [0.04, 17.69, 25.4], [1.93, 16.63, 26.99], [1.97, 18.88, 28.51], [1.0, 2.12, 49.27], [2.91, 19.48, 49.26], [2.91, 19.76, 47.38], [2.91, 1.62, 47.37], [0.99, 19.45, 47.36], [1.0, 1.96, 45.33], [2.91, 19.5, 45.35], [2.91, 19.76, 43.38], [2.91, 1.6, 43.38], [1.0, 19.47, 43.37], [0.99, 1.97, 41.39], [2.91, 19.5, 41.38], [2.91, 19.76, 39.39], [2.91, 1.6, 39.39], [1.0, 19.47, 39.39], [0.99, 1.97, 37.4], [2.91, 19.5, 37.4], [2.91, 19.76, 35.45], [2.91, 1.61, 35.41], [0.99, 19.5, 35.43], [1.0, 1.84, 33.28], [2.9, 19.53, 33.43], [2.9, 19.71, 31.59], [2.9, 1.59, 31.51], [0.97, 19.52, 31.45], [1.0, 18.06, 49.27], [2.91, 15.49, 49.26], [2.91, 15.78, 47.38], [2.91, 17.56, 47.37], [0.99, 15.46, 47.36], [1.0, 17.9, 45.33], [2.91, 15.51, 45.35], [2.91, 15.78, 43.38], [2.91, 17.54, 43.38], [1.0, 15.48, 43.37], [0.99, 17.91, 41.39], [2.91, 15.51, 41.38], [2.91, 15.78, 39.39], [2.91, 17.54, 39.39], [1.0, 15.48, 39.39], [0.99, 17.91, 37.4], [2.91, 15.51, 37.4], [2.91, 15.77, 35.45], [2.91, 17.56, 35.42], [1.0, 15.52, 35.43], [0.99, 17.78, 33.32], [2.93, 15.57, 33.43], [2.93, 15.75, 31.58], [2.92, 17.54, 31.48], [1.03, 15.53, 31.47], [1.0, 14.08, 49.27], [2.91, 11.51, 49.26], [2.91, 11.79, 47.38], [2.91, 13.58, 47.37], [0.99, 11.48, 47.36], [1.0, 13.92, 45.33], [2.91, 11.53, 45.35], [2.91, 11.79, 43.38], [2.91, 13.56, 43.38], [1.0, 11.5, 43.37], [0.99, 13.93, 41.39], [2.91, 11.53, 41.38], [2.91, 11.79, 39.39], [2.91, 13.56, 39.39], [1.0, 11.5, 39.39], [0.99, 13.93, 37.4], [2.91, 11.53, 37.4], [2.91, 11.79, 35.45], [2.91, 13.57, 35.42], [0.99, 11.53, 35.43], [1.0, 13.82, 33.31], [2.89, 11.59, 33.43], [2.9, 11.78, 31.58], [2.92, 13.57, 31.49], [0.96, 11.55, 31.45], [1.0, 10.09, 49.27], [2.91, 7.52, 49.26], [2.91, 7.81, 47.38], [2.91, 9.59, 47.37], [0.99, 7.49, 47.36], [1.0, 9.93, 45.33], [2.91, 7.54, 45.35], [2.91, 7.81, 43.38], [2.91, 9.57, 43.38], [1.0, 7.51, 43.37], [0.99, 9.94, 41.39], [2.91, 7.54, 41.38], [2.91, 7.81, 39.39], [2.91, 9.57, 39.39], [1.0, 7.51, 39.39], [0.99, 9.94, 37.4], [2.91, 7.54, 37.4], [2.91, 7.8, 35.45], [2.91, 9.59, 35.41], [1.0, 7.55, 35.43], [0.99, 9.85, 33.31], [2.92, 7.6, 33.42], [2.91, 7.8, 31.58], [2.89, 9.59, 31.52], [1.01, 7.56, 31.4], [1.0, 6.11, 49.27], [2.91, 3.54, 49.26], [2.91, 3.82, 47.38], [2.91, 5.61, 47.37], [0.99, 3.51, 47.36], [1.0, 5.95, 45.33], [2.91, 3.56, 45.35], [2.91, 3.82, 43.38], [2.91, 5.59, 43.38], [1.0, 3.53, 43.37], [0.99, 5.96, 41.39], [2.91, 3.56, 41.38], [2.91, 3.82, 39.39], [2.91, 5.59, 39.39], [1.0, 3.53, 39.39], [0.99, 5.96, 37.4], [2.91, 3.56, 37.4], [2.91, 3.81, 35.44], [2.91, 5.6, 35.41], [1.0, 3.56, 35.43], [1.0, 5.85, 33.29], [2.92, 3.6, 33.42], [2.92, 3.79, 31.59], [2.93, 5.59, 31.52], [1.0, 3.58, 31.39]], "largest_force_eV_per_A": 0.062}, "run_times": ["structure search with the learned potential PET-MAD and D3 (197 atoms): 321 s on 16 vCPUs (Intel Xeon).", "r²SCAN+rVV10 potentials and edges of a bulk crystal in our DFT code, 2 runs (3 to 5 atoms): 4 to 5 s each on 16 vCPUs (AMD EPYC, Intel Xeon).", "HSE06 band edges of a bulk crystal in our DFT code, 2 runs (3 to 5 atoms): 6 to 10 s each on 16 vCPUs (AMD EPYC).", "r²SCAN+rVV10 relaxation of a slab in our DFT code, 5 runs (72 to 197 atoms): 50 to 2,532 s each on 16 vCPUs (Intel Xeon).", "r²SCAN+rVV10 single point of a slab in our DFT code, 2 runs (197 atoms): 328 to 343 s each on 60 vCPUs (Intel Xeon).", "r²SCAN+rVV10 single point of a slab in our DFT code, 3 runs (72 to 125 atoms): 57 to 137 s each on 16 vCPUs (AMD EPYC, Intel Xeon)."]}